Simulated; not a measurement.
{"material": "Pnnm FeAs₂(010) on R-3m RbTbSe₂(10-14)", "family": "junctions of semiconductors and insulators", "design": {"substrate": "RbTbSe2", "film": "FeAs2", "fit": 1}, "method": "One abrupt interface between two stoichiometric slabs in vacuum, at 0 K, with the film strained to the substrate. Indices are on the axes of each space group's standard setting. Each crystal was relaxed beforehand in r²SCAN+rVV10 in VASP. The learned potential PET-MAD ranked its faces and endings, and with D3 chose the arrangement, and but for magnetic metals and some other magnets set the film's thinning and inner displacements and each slab's far face, which DFT holds as they are. r²SCAN+rVV10 in our DFT code (PAW, 480 eV, dipole correction) relaxed up to 6 Å on each side of the interface, and the same atoms of each slab alone, for up to three pairs of endings. The values are those of the pair with the highest work of separation less the cost of its two cuts, which is the potential's less what the bare slabs gain in DFT. Band edges are those of the unstrained bulk crystals in HSE06, plus any spin–orbit shift from r²SCAN in VASP, lined up by the atoms' potentials in each slab's middle, and followed to the interface along any field there.", "check_against_measurements": {"summary": "The valence offsets were compared with published measurements on 103 pairs, whatever face was measured, and the conduction offsets on 40, many of them derived from measured gaps. They were 0.91 and 0.93 eV off (root mean square). Half of the valence offsets were within 0.38 eV, but 19 missed by over 1 eV, and the worst by 3.9 eV. Sorted afterwards, those with a face that is said to be made neutral by a partly filled plane, or with a warning of a field, did no better than predicting no change, and those with a gap of over 6 eV were about 1.2 eV off. The work and the dipole are unchecked. About a fifth of the library was added after this comparison: most of its magnets, ordered alloys and semimetals, every crystal of over 24 atoms, and those with Pr, Nd or a noble gas.", "properties": {"valence offset": {"bar": "missed, with a mean error in a change of 0.92 eV, against a bar of 0.35 and 1.76 for predicting no change", "least_change_taken_as_resolved": "0.95 eV"}, "conduction offset": {"bar": "missed, with a mean error in a change of 0.70 eV, against a bar of 0.35 and 1.42 for predicting no change", "least_change_taken_as_resolved": "0.95 eV"}}}, "known_limit": "Where our DFT code holds a lanthanide's 4f shell in the core, it uses pslibrary's PAW files with an added f projector. That projector was set by agreement with VASP, so a repeat in VASP isn't wholly independent.", "warnings": ["FeAs₂ is taken to have no magnetic order, and so has no spin here, whether or not r²SCAN would give it a moment.", "The 4f electrons of Tb are held in the core, as for a trivalent atom, by pslibrary's PAW files with an added f projector that was set by agreement with VASP.", "Nothing tests how far the two crystals would react in time, or whether this interface could be grown. Other faces, endings or oxygen contents can give very different values."], "caution": "Some of these results are doubtful; see the notes after them.", "substrate": {"formula": "RbTbSe2", "space_group": "R-3m", "lattice_lengths_A": [4.215, 4.215, 23.7], "face": "(10-14)", "cells_in_the_ending": 1, "outer_planes_before_relaxing": "RbTbSe, Se at 0.4 Å", "on_the_relaxed_bare_face": "each element's outermost atom lies at a depth of 0.0 Å for Rb, 0.0 Å for Se and 0.5 Å for Tb", "hse06_gap_eV": 2.54, "r2scan_rvv10_gap_without_spin_orbit_coupling_eV": 2.22, "spin_orbit_coupling_included": true, "bare_ionisation_energy_eV": 4.82, "bare_electron_affinity_eV": 2.29}, "film": {"formula": "FeAs2", "space_group": "Pnnm", "lattice_lengths_A": [5.241, 5.952, 2.864], "face": "(010)", "cells_in_the_ending": 1, "outer_planes_before_relaxing": "As, Fe at 0.8 Å, As at 1.6 Å, As at 3.0 Å", "on_the_relaxed_bare_face": "each element's outermost atom lies at a depth of 0.0 Å for As and 1.0 Å for Fe", "note": "The lattice lengths are the unstrained crystal's, and the bare levels the strained film's.", "hse06_gap_eV": 1.32, "r2scan_rvv10_gap_without_spin_orbit_coupling_eV": 0.52, "spin_orbit_coupling_included": true, "bare_ionisation_energy_eV": 5.95, "bare_electron_affinity_eV": 4.62}, "fit": "8 cells of FeAs₂(010) on 3 of RbTbSe₂(10-14), with [100] along [3-2-1-1], in 117.3 Å² and 264 atoms; the film is strained by +0.6% and −2.9% in the plane and +0.7% along its normal", "values": {"valence_offset_eV": 0.24, "conduction_offset_eV": -0.97, "work_of_separation_J_per_m2": 0.43, "shortest_distance_across_A": 2.46, "interface_dipole_eV": 1.37, "alignment": "straddling (type I), with the lower conduction edge in FeAs₂ and the higher valence edge in FeAs₂"}, "standard_errors": {}, "definitions": {"valence_offset_eV": "The film's valence edge less the substrate's.", "conduction_offset_eV": "The film's conduction edge less the substrate's.", "work_of_separation_J_per_m2": "The energy to part the interface into two relaxed slabs, with the film still strained.", "shortest_distance_across_A": "The shortest distance between an atom of the substrate and one of the film.", "interface_dipole_eV": "How far joining raises the film's levels against the substrate's, from where a common vacuum level puts them."}, "search": ["the learned potential PET-MAD, with D3's dispersion, relaxed 32 placings, and has a work of separation of 0.52 J/m² for this one", "RbTbSe₂ ends, before relaxing and in one cell of its face, in RbTbSe, Se at 0.4 Å", "FeAs₂ ends, before relaxing and in one cell of its face, in As, Fe at 0.8 Å, As at 1.6 Å, As at 3.0 Å", "the potential has no spin, and was given Y in place of Tb"], "other_endings": [], "bonding": "shortest distance across 2.46 Å (As–Se, the film's atom first); contacts within 1.17 times their covalent radii and 0.7 Å of both atoms' shortest: As–Se 0.9 per nm² at 2.46 Å, As–Tb 3.4 per nm² at 3.03–3.39 Å, As–Rb 4.3 per nm² at 3.20–3.82 Å, Fe–Rb 0.9 per nm² at 3.75 Å", "structure": {"cell_A": [[4.215, 9.279, 0.0], [-8.43, 9.279, 0.0], [0.0, 0.0, 56.0]], "symbols": "Se Rb Tb Se Se Rb Tb Se Se Rb Tb Se Se Rb Tb Se Se Rb Tb Se Se Rb Tb Se Se Rb Tb Se Se Rb Tb Se Se Rb Tb Se Se Rb Tb Se Se Rb Tb Se Se Rb Tb Se Se Rb Tb Se Se Rb Tb Se Se Rb Tb Se Se Rb Tb Se Se Rb Tb Se Se Rb Tb Se As Fe As As Fe As As Fe As As Fe As As Fe As As Fe As As Fe As As Fe As As Fe As As Fe As As Fe As As Fe As As Fe As As Fe As As Fe As As Fe As As Fe As As Fe As As Fe As As Fe As As Fe As As Fe As As Fe As As Fe As As Fe As As Fe As As Fe As As Fe As As Fe As As Fe As As Fe As As Fe As As Fe As As Fe As As Fe As As Fe As As Fe As As Fe As As Fe As As Fe As As Fe As As Fe As As Fe As As Fe As As Fe As As Fe As As Fe As As Fe As As Fe As As Fe As As Fe As As Fe As As Fe As As Fe As As Fe As As Fe As As Fe As As Fe As As Fe As As Fe As As Fe As As Fe As As Fe As As Fe As", "substrate_atoms": 72, "positions_from_the_learned_potential_A": [[-4.21, 11.7, 7.36], [-6.32, 8.93, 7.36], [-2.11, 13.5, 7.84], [-4.22, 6.23, 7.81], [-2.11, 13.58, 10.6], [0.0, 10.86, 10.67], [-4.22, 6.3, 10.69], [-6.32, 8.23, 10.9], [-4.22, 15.48, 13.59], [-2.11, 12.81, 13.81], [-6.32, 8.17, 13.81], [-0.0, 10.14, 14.02], [-6.32, 8.12, 16.7], [-4.22, 5.45, 16.92], [0.0, 10.09, 16.92], [-2.11, 12.06, 17.13], [-4.21, 10.03, 19.77], [-6.31, 7.33, 19.94], [-2.11, 12.0, 20.03], [-4.2, 4.63, 20.23], [-2.15, 11.88, 22.89], [-4.27, 9.2, 23.02], [-4.08, 13.92, 23.11], [-2.02, 15.84, 23.09], [0.0, 2.42, 7.36], [2.11, 8.93, 7.36], [-6.32, 13.5, 7.84], [-4.22, 15.5, 7.81], [-6.32, 13.58, 10.6], [-4.21, 10.86, 10.67], [-4.22, 15.58, 10.69], [2.11, 8.23, 10.9], [0.0, 6.2, 13.59], [-6.32, 12.81, 13.81], [2.11, 8.17, 13.81], [-4.22, 10.14, 14.02], [2.11, 8.12, 16.7], [-4.22, 14.73, 16.92], [-4.22, 10.09, 16.92], [-6.32, 12.06, 17.13], [0.02, 0.73, 19.8], [2.13, 7.38, 20.16], [-6.33, 12.01, 20.04], [-4.23, 13.99, 20.23], [-6.23, 12.0, 22.83], [-8.28, 9.26, 23.55], [-0.13, 4.32, 23.21], [2.0, 6.39, 23.68], [0.0, 11.7, 7.36], [-2.1, 8.93, 7.36], [-2.11, 4.23, 7.84], [-0.0, 6.23, 7.81], [-2.11, 4.3, 10.6], [0.0, 1.59, 10.67], [-0.0, 6.3, 10.69], [-2.11, 8.23, 10.9], [-4.22, 6.2, 13.59], [-2.11, 3.53, 13.81], [-2.11, 8.17, 13.81], [-0.0, 0.87, 14.02], [-2.11, 8.12, 16.7], [0.0, 5.45, 16.92], [-0.0, 0.81, 16.92], [-2.11, 2.78, 17.13], [-0.03, 9.99, 19.77], [-2.16, 7.31, 20.21], [-2.11, 2.68, 20.01], [-0.02, 4.69, 20.35], [-2.15, 2.42, 22.77], [-0.11, 9.21, 23.05], [-0.0, 13.79, 23.14], [-2.13, 6.28, 23.73], [-3.31, 12.3, 48.64], [-1.35, 13.17, 47.64], [-1.97, 15.28, 46.93], [-1.7, 12.4, 45.57], [-5.8, 6.85, 44.76], [-0.94, 14.06, 43.93], [-3.32, 12.31, 42.62], [-1.32, 13.23, 41.78], [-1.96, 15.31, 40.95], [-1.69, 12.41, 39.62], [-5.8, 6.85, 38.79], [-0.94, 14.05, 37.95], [-3.32, 12.31, 36.62], [-1.32, 13.23, 35.79], [-1.96, 15.31, 34.95], [-1.69, 12.41, 33.62], [-5.8, 6.85, 32.79], [-0.94, 14.05, 31.96], [-3.31, 12.32, 30.65], [-1.32, 13.23, 29.82], [-1.96, 15.31, 29.01], [-1.71, 12.38, 27.67], [-5.84, 6.79, 26.91], [-0.96, 14.02, 25.97], [-5.42, 7.66, 48.64], [-3.46, 8.53, 47.64], [-4.08, 10.64, 46.93], [-3.81, 7.76, 45.57], [-3.7, 11.49, 44.76], [-3.05, 9.42, 43.93], [-5.42, 7.67, 42.62], [-3.43, 8.59, 41.78], [-4.06, 10.67, 40.95], [-3.8, 7.77, 39.62], [-3.69, 11.49, 38.79], [-3.05, 9.41, 37.95], [-5.42, 7.67, 36.62], [-3.43, 8.59, 35.79], [-4.06, 10.67, 34.95], [-3.8, 7.77, 33.62], [-3.69, 11.49, 32.79], [-3.05, 9.41, 31.96], [-5.42, 7.68, 30.65], [-3.43, 8.58, 29.82], [-4.07, 10.66, 29.02], [-3.82, 7.75, 27.63], [-3.71, 11.43, 26.94], [-3.0, 9.42, 25.99], [-2.78, 6.5, 48.64], [-0.82, 7.37, 47.64], [-1.45, 9.48, 46.93], [-1.18, 6.6, 45.57], [-1.06, 10.33, 44.76], [-0.41, 8.26, 43.93], [-2.79, 6.51, 42.62], [-0.79, 7.43, 41.78], [-1.43, 9.51, 40.95], [-1.17, 6.61, 39.62], [-1.06, 10.33, 38.79], [-0.42, 8.25, 37.95], [-2.79, 6.51, 36.62], [-0.79, 7.43, 35.79], [-1.43, 9.51, 34.95], [-1.17, 6.61, 33.62], [-1.06, 10.33, 32.79], [-0.42, 8.25, 31.96], [-2.79, 6.51, 30.64], [-0.79, 7.42, 29.82], [-1.43, 9.5, 29.04], [-1.18, 6.56, 27.67], [-1.07, 10.28, 26.97], [-0.43, 8.26, 26.06], [-0.67, 11.14, 48.64], [1.28, 12.01, 47.64], [-3.55, 4.84, 46.93], [0.93, 11.24, 45.57], [-3.17, 5.69, 44.76], [-2.52, 3.62, 43.93], [-0.68, 11.15, 42.62], [1.31, 12.07, 41.78], [-3.54, 4.87, 40.95], [0.94, 11.25, 39.62], [-3.16, 5.69, 38.79], [-2.52, 3.61, 37.95], [-0.68, 11.15, 36.62], [1.31, 12.07, 35.79], [-3.54, 4.87, 34.95], [0.94, 11.25, 33.62], [-3.16, 5.69, 32.79], [-2.52, 3.61, 31.96], [-0.67, 11.17, 30.66], [1.32, 12.07, 29.82], [-3.54, 4.87, 28.98], [0.93, 11.22, 27.68], [-3.17, 5.65, 26.87], [-2.54, 3.58, 25.98], [-0.15, 5.34, 48.64], [1.81, 6.21, 47.64], [1.19, 8.32, 46.93], [1.46, 5.44, 45.57], [1.57, 9.17, 44.76], [2.22, 7.1, 43.93], [-0.15, 5.35, 42.62], [1.84, 6.27, 41.78], [1.21, 8.35, 40.95], [1.47, 5.45, 39.62], [1.58, 9.17, 38.79], [2.22, 7.09, 37.95], [-0.15, 5.35, 36.62], [1.84, 6.27, 35.79], [1.21, 8.35, 34.95], [1.47, 5.45, 33.62], [1.58, 9.17, 32.79], [2.22, 7.09, 31.96], [-0.15, 5.36, 30.65], [1.84, 6.26, 29.8], [1.2, 8.34, 29.01], [1.43, 5.37, 27.66], [1.55, 9.14, 26.93], [2.24, 7.12, 26.07], [1.96, 9.98, 48.64], [-0.3, 1.57, 47.64], [-0.92, 3.68, 46.93], [-0.65, 0.8, 45.57], [-0.53, 4.53, 44.76], [0.11, 2.46, 43.93], [1.95, 9.99, 42.62], [-0.27, 1.63, 41.78], [-0.9, 3.71, 40.95], [-0.64, 0.81, 39.62], [-0.53, 4.53, 38.79], [0.11, 2.45, 37.95], [1.95, 9.99, 36.62], [-0.27, 1.63, 35.79], [-0.9, 3.71, 34.95], [-0.64, 0.81, 33.62], [-0.53, 4.53, 32.79], [0.11, 2.45, 31.96], [1.96, 10.0, 30.65], [-0.26, 1.63, 29.8], [-0.91, 3.7, 29.01], [-0.63, 0.78, 27.62], [-0.56, 4.46, 26.91], [0.16, 2.48, 25.89], [-5.94, 13.46, 48.64], [-3.98, 14.33, 47.64], [-4.61, 16.44, 46.93], [-4.34, 13.56, 45.57], [-4.22, 17.28, 44.76], [-3.57, 15.22, 43.93], [-5.95, 13.47, 42.62], [-3.96, 14.39, 41.78], [-4.59, 16.47, 40.95], [-4.33, 13.57, 39.62], [-4.22, 17.29, 38.79], [-3.58, 15.21, 37.95], [-5.95, 13.47, 36.62], [-3.96, 14.39, 35.79], [-4.59, 16.47, 34.95], [-4.33, 13.57, 33.62], [-4.22, 17.29, 32.79], [-3.58, 15.21, 31.96], [-5.94, 13.48, 30.65], [-3.95, 14.38, 29.82], [-4.59, 16.46, 29.0], [-4.33, 13.54, 27.66], [-4.21, 17.21, 26.91], [-3.55, 15.14, 25.91], [-3.84, 18.09, 48.64], [-6.09, 9.69, 47.64], [-6.71, 11.8, 46.93], [-6.44, 8.92, 45.57], [-6.33, 12.65, 44.76], [-5.68, 10.58, 43.93], [-3.84, 18.11, 42.62], [-6.06, 9.75, 41.78], [-6.7, 11.83, 40.95], [-6.44, 8.93, 39.62], [-6.33, 12.65, 38.79], [-5.68, 10.57, 37.95], [-3.84, 18.11, 36.62], [-6.06, 9.75, 35.79], [-6.7, 11.83, 34.95], [-6.44, 8.93, 33.62], [-6.33, 12.65, 32.79], [-5.68, 10.57, 31.96], [-3.84, 18.12, 30.64], [-6.06, 9.74, 29.82], [-6.69, 11.82, 29.02], [-6.44, 8.91, 27.65], [-6.33, 12.58, 26.93], [-5.67, 10.56, 25.94]], "relaxed_positions_A": [[-4.21, 11.7, 7.36], [-6.32, 8.93, 7.36], [-2.11, 13.5, 7.84], [-4.22, 6.23, 7.81], [-2.11, 13.58, 10.6], [0.0, 10.86, 10.67], [-4.22, 6.3, 10.69], [-6.32, 8.23, 10.9], [-4.22, 15.48, 13.59], [-2.11, 12.81, 13.81], [-6.32, 8.17, 13.81], [0.0, 10.14, 14.02], [-6.32, 8.12, 16.7], [-4.22, 5.45, 16.92], [0.0, 10.09, 16.92], [-2.11, 12.06, 17.13], [-4.21, 10.04, 19.78], [-6.3, 7.35, 19.95], [-2.1, 11.99, 20.02], [-4.2, 4.64, 20.24], [-2.16, 11.89, 22.94], [-4.27, 9.22, 23.01], [-4.07, 13.94, 23.07], [-1.99, 15.84, 23.13], [0.0, 2.42, 7.36], [2.11, 8.93, 7.36], [-6.32, 13.5, 7.84], [-4.22, 15.5, 7.81], [-6.32, 13.58, 10.6], [-4.21, 10.86, 10.67], [-4.22, 15.58, 10.69], [2.11, 8.23, 10.9], [0.0, 6.2, 13.59], [-6.32, 12.81, 13.81], [2.11, 8.17, 13.81], [-4.22, 10.14, 14.02], [2.11, 8.12, 16.7], [-4.22, 14.73, 16.92], [-4.22, 10.09, 16.92], [-6.32, 12.06, 17.13], [0.03, 0.74, 19.81], [2.13, 7.41, 20.12], [-6.32, 12.0, 20.02], [-4.21, 14.01, 20.24], [-6.21, 12.02, 22.84], [-8.27, 9.28, 23.47], [-0.13, 4.32, 23.16], [2.01, 6.44, 23.77], [0.0, 11.7, 7.36], [-2.1, 8.93, 7.36], [-2.11, 4.23, 7.84], [-0.0, 6.23, 7.81], [-2.11, 4.3, 10.6], [0.0, 1.59, 10.67], [-0.0, 6.3, 10.69], [-2.11, 8.23, 10.9], [-4.22, 6.2, 13.59], [-2.11, 3.53, 13.81], [-2.11, 8.17, 13.81], [0.0, 0.87, 14.02], [-2.11, 8.12, 16.7], [0.0, 5.45, 16.92], [0.0, 0.81, 16.92], [-2.11, 2.78, 17.13], [-0.03, 10.0, 19.78], [-2.16, 7.32, 20.14], [-2.11, 2.67, 19.98], [-0.01, 4.7, 20.34], [-2.14, 2.4, 22.76], [-0.14, 9.2, 23.0], [0.02, 13.78, 23.13], [-2.11, 6.3, 23.67], [-3.31, 12.28, 48.72], [-1.35, 13.15, 47.72], [-1.98, 15.27, 47.01], [-1.71, 12.39, 45.64], [-5.81, 6.83, 44.83], [-0.94, 14.05, 44.0], [-3.32, 12.3, 42.69], [-1.33, 13.22, 41.86], [-1.96, 15.29, 41.03], [-1.7, 12.4, 39.7], [-5.8, 6.84, 38.86], [-0.95, 14.03, 38.03], [-3.32, 12.3, 36.7], [-1.33, 13.22, 35.87], [-1.96, 15.29, 35.03], [-1.7, 12.4, 33.7], [-5.8, 6.84, 32.87], [-0.95, 14.03, 32.03], [-3.31, 12.31, 30.71], [-1.32, 13.22, 29.86], [-1.97, 15.3, 29.06], [-1.71, 12.39, 27.69], [-5.84, 6.79, 26.95], [-0.92, 14.04, 25.99], [-5.42, 7.64, 48.72], [-3.46, 8.51, 47.72], [-4.08, 10.63, 47.01], [-3.82, 7.75, 45.64], [-3.7, 11.47, 44.83], [-3.05, 9.41, 44.0], [-5.43, 7.66, 42.69], [-3.43, 8.58, 41.86], [-4.07, 10.66, 41.03], [-3.81, 7.76, 39.7], [-3.7, 11.48, 38.86], [-3.06, 9.4, 38.03], [-5.43, 7.66, 36.7], [-3.43, 8.58, 35.87], [-4.07, 10.66, 35.03], [-3.81, 7.76, 33.7], [-3.7, 11.48, 32.87], [-3.06, 9.4, 32.03], [-5.42, 7.66, 30.71], [-3.44, 8.57, 29.87], [-4.08, 10.65, 29.08], [-3.81, 7.76, 27.68], [-3.72, 11.42, 27.0], [-3.03, 9.41, 26.01], [-2.79, 6.48, 48.72], [-0.83, 7.35, 47.72], [-1.45, 9.47, 47.01], [-1.18, 6.59, 45.64], [-1.07, 10.31, 44.83], [-0.42, 8.25, 44.0], [-2.79, 6.5, 42.69], [-0.8, 7.42, 41.86], [-1.43, 9.5, 41.03], [-1.17, 6.6, 39.7], [-1.06, 10.32, 38.86], [-0.42, 8.24, 38.03], [-2.79, 6.5, 36.7], [-0.8, 7.42, 35.87], [-1.43, 9.5, 35.03], [-1.17, 6.6, 33.7], [-1.06, 10.32, 32.87], [-0.42, 8.24, 32.03], [-2.78, 6.51, 30.71], [-0.79, 7.41, 29.87], [-1.45, 9.49, 29.08], [-1.17, 6.58, 27.69], [-1.08, 10.26, 27.02], [-0.41, 8.26, 26.05], [-0.68, 11.12, 48.72], [1.28, 11.99, 47.72], [-3.56, 4.83, 47.01], [0.93, 11.23, 45.64], [-3.17, 5.67, 44.83], [-2.52, 3.61, 44.0], [-0.69, 11.14, 42.69], [1.31, 12.06, 41.86], [-3.54, 4.86, 41.03], [0.93, 11.24, 39.7], [-3.17, 5.68, 38.86], [-2.53, 3.6, 38.03], [-0.69, 11.14, 36.7], [1.31, 12.06, 35.87], [-3.54, 4.86, 35.03], [0.93, 11.24, 33.7], [-3.17, 5.68, 32.87], [-2.53, 3.6, 32.03], [-0.68, 11.15, 30.71], [1.3, 12.06, 29.87], [-3.55, 4.86, 29.06], [0.93, 11.24, 27.7], [-3.18, 5.66, 26.97], [-2.56, 3.61, 25.97], [-0.15, 5.32, 48.72], [1.81, 6.19, 47.72], [1.18, 8.31, 47.01], [1.45, 5.43, 45.64], [1.57, 9.15, 44.83], [2.22, 7.09, 44.0], [-0.16, 5.34, 42.69], [1.84, 6.26, 41.86], [1.2, 8.34, 41.03], [1.46, 5.44, 39.7], [1.57, 9.16, 38.86], [2.21, 7.08, 38.03], [-0.16, 5.34, 36.7], [1.84, 6.26, 35.87], [1.2, 8.34, 35.03], [1.46, 5.44, 33.7], [1.57, 9.16, 32.87], [2.21, 7.08, 32.03], [-0.15, 5.34, 30.71], [1.84, 6.26, 29.85], [1.19, 8.34, 29.07], [1.41, 5.36, 27.71], [1.56, 9.14, 26.99], [2.24, 7.12, 26.12], [1.96, 9.96, 48.72], [-0.3, 1.55, 47.72], [-0.92, 3.67, 47.01], [-0.65, 0.79, 45.64], [-0.54, 4.51, 44.83], [0.11, 2.45, 44.0], [1.95, 9.98, 42.69], [-0.27, 1.62, 41.86], [-0.91, 3.7, 41.03], [-0.65, 0.8, 39.7], [-0.53, 4.52, 38.86], [0.11, 2.44, 38.03], [1.95, 9.98, 36.7], [-0.27, 1.62, 35.87], [-0.91, 3.7, 35.03], [-0.65, 0.8, 33.7], [-0.53, 4.52, 32.87], [0.11, 2.44, 32.03], [1.96, 9.99, 30.71], [-0.26, 1.62, 29.85], [-0.93, 3.69, 29.06], [-0.64, 0.79, 27.65], [-0.58, 4.44, 26.97], [0.17, 2.53, 25.86], [-5.95, 13.44, 48.72], [-3.99, 14.31, 47.72], [-4.61, 16.43, 47.01], [-4.34, 13.55, 45.64], [-4.23, 17.27, 44.83], [-3.58, 15.21, 44.0], [-5.96, 13.46, 42.69], [-3.96, 14.38, 41.86], [-4.6, 16.45, 41.03], [-4.33, 13.55, 39.7], [-4.22, 17.28, 38.86], [-3.58, 15.19, 38.03], [-5.96, 13.46, 36.7], [-3.96, 14.38, 35.87], [-4.6, 16.45, 35.03], [-4.33, 13.55, 33.7], [-4.22, 17.28, 32.87], [-3.58, 15.19, 32.03], [-5.94, 13.47, 30.71], [-3.96, 14.38, 29.87], [-4.6, 16.45, 29.06], [-4.33, 13.55, 27.69], [-4.23, 17.22, 26.96], [-3.56, 15.17, 25.93], [-3.84, 18.08, 48.72], [-6.1, 9.67, 47.72], [-6.72, 11.79, 47.01], [-6.45, 8.91, 45.64], [-6.34, 12.63, 44.83], [-5.69, 10.57, 44.0], [-3.85, 18.09, 42.69], [-6.07, 9.74, 41.86], [-6.7, 11.81, 41.03], [-6.44, 8.92, 39.7], [-6.33, 12.64, 38.86], [-5.69, 10.56, 38.03], [-3.85, 18.09, 36.7], [-6.07, 9.74, 35.87], [-6.7, 11.81, 35.03], [-6.44, 8.92, 33.7], [-6.33, 12.64, 32.87], [-5.69, 10.56, 32.03], [-3.84, 18.11, 30.7], [-6.07, 9.73, 29.88], [-6.7, 11.81, 29.07], [-6.44, 8.92, 27.69], [-6.34, 12.58, 26.99], [-5.68, 10.56, 25.95]], "largest_force_eV_per_A": 0.037}, "notes_on_the_results": {"warnings": ["The joined cell has next to no gap in r²SCAN, so the offsets depend on how the states there are filled."]}, "run_times": ["structure search with the learned potential PET-MAD and D3 (264 atoms): 499 s on 16 vCPUs (AMD EPYC).", "r²SCAN+rVV10 potentials and edges of a bulk crystal in our DFT code, 2 runs (4 to 6 atoms): 6 to 11 s each on 16 vCPUs (AMD EPYC).", "HSE06 band edges of a bulk crystal in our DFT code (4 atoms): 34 s on 16 vCPUs (AMD EPYC).", "HSE06 band edges of a bulk crystal in our DFT code (6 atoms): 8 s on 16 vCPUs (AMD EPYC).", "r²SCAN+rVV10 relaxation of a slab in our DFT code, 3 runs (72 to 264 atoms): 116 to 2,791 s each on 16 vCPUs (Intel Xeon).", "r²SCAN+rVV10 single point of a slab in our DFT code, 3 runs (72 to 264 atoms): 75 to 884 s each on 16 vCPUs (Intel Xeon)."]}